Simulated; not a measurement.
{"formula": "NaRe2O2F6", "space_group": "C2/m", "property": "orbital make-up of the electronic states", "method": {"name": "r²SCAN, with Löwdin's projections of the states", "program": "our DFT code", "known_error": "In our tests on 61 crystals, our DFT code and VASP agreed within 0.05 eV on a centre and 1 point on a share nine times in ten, but another choice of orbitals often changes a share by 10 to 60% of itself, and typically moves a centre by 0.1 eV, or by 0.3 for an early metal's d and 0.7 for a metal's p."}, "notes": ["Our DFT code projects the states on free atoms' orbitals, made orthogonal by Löwdin's method, and our own script averages over energy, so counts and shares are approximate.", "A shell's centre is the mean energy of the middle 80% of its filled states, over all its element's atoms, and its marks are the means around their 10% and 90% points. Its count includes its share of the bonds, so a formally empty shell has one too.", "What a shell has below the lowest energy that is counted, as in the 2s bands of N, O and F, is left out, so its count can be short.", "Energies are from the Fermi level, and states are counted down to −12 eV. A shell may have gaps between its marks, so its centre is a mean and needn't be a level. Weight in a distant band can pull a mark far out, and the centre too.", "Densities of states are of both spins, and are converged to about 5%, except beside narrow peaks and in dips. Those at the Fermi level are averaged over about 0.1 eV, so beside a steep edge they take in its tail.", "The rest of the states lies in shells that aren't named, such as most elements' outer s, or in no orbital, as between the atoms. Most metals' empty p shells aren't projected on, so their neighbours' counts and shares take in part of that weight.", "These states are calculated without spin–orbit coupling, which would split Re 5d."], "structure": {"cell": {"a": 11.131, "b": 3.707, "c": 8.787, "beta": 123.66}, "sites": [["Na", "2a", 0, 0, 0], ["Re", "4i", 0.4357, 0, 0.3268], ["O", "4i", 0.065, 0, 0.6772], ["F", "4i", 0.2373, 0, 0.1306], ["F", "4i", 0.3465, 0, 0.4772], ["F", "4i", 0.5036, 0, 0.1664]], "relaxed_in": "r²SCAN", "starting_structure": "a guess, made by putting other elements into another crystal's structure, and relaxing or resizing it with learned potentials"}, "values": {"filled_shells": {"Re 5d": {"electrons_per_atom": 4.4, "centre_eV": -5.27, "lower_mark_eV": -8.8, "upper_mark_eV": -0.5}, "O 2p": {"electrons_per_atom": 4.7, "centre_eV": -5.77, "lower_mark_eV": -9.0, "upper_mark_eV": -3.9}, "F 2p": {"electrons_per_atom": 5.5, "centre_eV": -6.27, "lower_mark_eV": -8.4, "upper_mark_eV": -4.4}}, "states_at_the_fermi_level_per_eV_per_atom": 0.2, "mean_states_per_eV_per_atom_in_ranges_from_the_fermi_level": {"−1.5 to 0 eV": 0.15, "−0.3 to 0 eV": 0.24, "0 to 0.3 eV": 0.19, "0 to 1.5 eV": 0.3}, "shares_at_the_fermi_level_percent": {"Re 5d": 73, "O 2p": 15, "F 2p": 9, "the rest": 2}, "states_at_the_fermi_level_per_eV_per_atom_of_its_element": {"Re 5d": 0.82, "O 2p": 0.17, "F 2p": 0.035}}, "ground_state": {"method": "r²SCAN", "program": "our DFT code", "energy_above_hull_meV_per_atom": 5, "magnetic_order": "none"}, "notes_on_the_results": {"notes": ["Within 1.5 eV of the Fermi level the density of states, per eV and atom and averaged over about 0.1 eV, is highest (1.00) at +1.30 eV. It stays above half of that from +1.18 to +1.38 eV. Within 1.5 eV of the Fermi level it is lowest (0.049) at −1.25 eV."]}, "run_times": {"this_property": ["Our DFT code, r²SCAN single point with density of states, 2 runs (11 atoms, 19×19×19 k-mesh for the density of states, spin-polarised): 1.8 min (10×10×10 k-mesh) and 4.3 min (16×16×16 k-mesh) on 16 vCPUs (AMD EPYC)."]}}